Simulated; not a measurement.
{"formula": "Y2GeWO8", "space_group": "I-4", "property": "elastic stiffness", "method": {"name": "r²SCAN, from the stresses under small strains with the atoms relaxed, at 0 K", "program": "our DFT code", "known_error": "In our tests of r²SCAN on semiconductors and insulators without moments, the bulk modulus was typically 6% from the measured one (167 crystals), and the shear modulus 4%, mostly too high (57)."}, "notes": ["The values leave out spin–orbit coupling.", "The remaining notes are on the crystal's structure and ground state.", "In a wide-gap oxide of Ti, V, Nb, Ta, Mo or W, the gap in r²SCAN is typically 0 to 15% below the measured edge of absorption, by our tests."], "caution": "Some of these results are doubtful; see the notes after them.", "structure": {"cell": {"a": 5.099, "c": 11.02}, "sites": [["Y", "2a", 0, 0, 0], ["Y", "2c", 0, 0.5, 0.25], ["Ge", "2b", 0, 0, 0.5], ["W", "2d", 0, 0.5, 0.75], ["O", "8g", 0.1576, 0.2408, 0.8326], ["O", "8g", 0.17, 0.7608, 0.4126]], "relaxed_in": "r²SCAN", "starting_structure": "a guess, made by putting other elements into another crystal's structure, and relaxing or resizing it with learned potentials"}, "values": {"bulk_modulus_GPa": null, "shear_modulus_GPa": null, "young_modulus_GPa": null, "poisson_ratio": null, "elastically_stable": null, "elastic_constants_GPa": null, "density_g_per_cm3": 6.52}, "ground_state": {"method": "r²SCAN", "program": "our DFT code", "energy_above_hull_meV_per_atom": 0, "magnetic_order": "none"}, "repeats": [{"of": "small strains", "report": ["Where the record gives no value, any figure that this repeat has for it isn't a value either.", "VASP relaxed and strained the crystal again, in r²SCAN.", "Elastic constants in GPa (atoms relaxed under strains of about 1%, x along a and y in the plane of a and b): C₁₁ = 238, C₁₂ = 166, C₁₃ = 91.2, C₃₃ = 233, C₄₄ = 16.2, C₆₆ = −16.2, C₁₆ = −85.1.", "The crystal is mechanically unstable, and has no moduli: a strain in the proportions ε₁ = 0.4, ε₂ = −0.4, ε₆ = 1 lowers its energy."], "run_times": {"this_calculation": ["The learned potential PET-OMat, finite-difference Hessian to precondition DFT's relaxation, 5 runs (12 atoms): 11 to 17 s each on 4 vCPUs (Intel Xeon), summing to 68 s."]}}], "notes_on_the_results": {"notes": ["Two cells with opposite strains lie on average 0.07 meV per atom lower than they would if their stress were linear in the strain, so the stresses give no reliable elastic constants. That happens where the structure is a shallow saddle at 0 K, so that a small strain of either sign tips its atoms off their places.", "A linear fit to the stresses all the same gives, in GPa, C₁₁ = 241, C₁₂ = 164, C₁₃ = 92.1, C₃₃ = 234, C₄₄ = 17.6, C₆₆ = −9.8, C₁₆ = −81.6 (atoms relaxed under strains of about 1%, x along a and y in the plane of a and b). By those the crystal would be mechanically unstable, but such a fit can't show that it is. These numbers may be far off, and don't count as results."]}, "run_times": {"this_property": ["Our DFT code, r²SCAN relaxation in a fixed cell for the elastic constants, 4 runs (12 atoms, 128 k-points, 6 steps): 13 to 26 s each on 16 vCPUs (AMD EPYC), summing to 75 s.", "Our DFT code, r²SCAN relaxation in a fixed cell for the elastic constants (12 atoms, 128 k-points, 1 step): 12 s on 4 vCPUs (AMD EPYC).", "Together these used 21 vCPU-minutes."]}}